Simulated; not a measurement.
{"property": "nucleation of a metal on a surface: a small cluster, flat against heaped", "metal": "Cu", "atoms": 6, "substrate": "Ta(110)", "series": ["Cu clusters on Ta(110), by the number of atoms", "Clusters of 6 atoms on Ta(110), by the metal", "Clusters of 6 Cu atoms, by the substrate"], "slab": "The slab was cut from the bulk crystal, and its lowest 48 atoms are held. Its cell has 96 atoms.", "method": "Plane-wave PAW DFT, with a dipole correction, a 3×3 k-mesh and 0.15 eV of Gaussian smearing, from which the energies are extrapolated to none. r²SCAN+rVV10 (cutoff 450 eV) chose the structures. RPBE (420 eV) and PBEsol (420 eV) relaxed those again wherever they give a value, with no wider search. Each of these has its own lattice constant. In the DFT code each final energy had a search for lower electronic states with collinear spins, which doesn't try every magnetic order. There is no spin–orbit, zero-point or thermal term, and no vibrations were calculated. The free atom is in each method's lowest state, which needn't be the real atom's.", "search": "The learned potentials PET-MAD-S v1.6.0 and PET-OMat-S v1.0.0 (with D3) relaxed 200 random, grown and altered starts, and any that split or came within 4.3 Å of its periodic image was dropped. r²SCAN+rVV10 at 450 eV on a 2×2 k-mesh shifted off Γ began to relax 18 of their low structures, and went on with 6, of which 4 had the full settings. A potential also chose some of the relaxations' steps, but every structure here ends on DFT's own forces (at most 0.06 eV/Å, or 0.08 in the other relaxed methods).", "definitions": "A cluster is heaped if an atom sits on top of others, or stands over 1.2 Å above one and clearly further from the slab, so an upright one counts. Any other is called flat, and can be tilted, puckered or even three-dimensional. Either may be a saddle. One under which a bond of the slab has parted counts apart, as reacted. Reactions, alloying and defects weren't searched for. But for their difference, the energies are of the lower of flat and heaped, and a positive binding is a gain.", "known_errors": "This method missed our own marks against measurements. In r²SCAN+rVV10, dimers' binding on metals had a median error of 47% (0.09 eV; always guessing the measured median gives 34%), too strong in 6 of 14, with the right sign in 10 of 11 changes over 0.1 eV. Lone atoms' binding, nearly all on metals, had a median error of 26% (0.53 eV; always guessing the measured median gives 15%), too strong in 21 of 26, with the right sign in 48 of 62 changes over 0.1 eV. Whether the flat cluster of six is the lower gave the observed wetting in 50 of 59 pairs, and wrongly said 'wets' in 9 and 'does not wet' in 0, while guessing that metals alone are wetted gets 50. No nitride, silica or passivated face was among these. A search of twice the effort from another seed, on 25 random pairs of this sort, ended over 0.1 eV lower for 8 of 129 structures and as much higher for 1 (by at most 1.2 eV, or 11% of that one's binding against free atoms). It found 6 forms that the first hadn't, and missed 3. With a denser mesh (and a metal one layer thicker) or a wider sheet, the binding per atom of 12 clusters of four against free atoms moved by at most 0.09 eV (2%). Heaped less flat moved by at most 0.11 eV (10% of its mean size), but for one case whose new search missed the lowest heap, by 2.0 eV.", "energies_eV": {"heaped less flat, for the whole cluster (positive if flat is lower)": {"r²SCAN+rVV10": 1.03, "RPBE": 0.92, "PBEsol": 0.97}, "binding per atom, against lone adatoms": {"r²SCAN+rVV10": 0.12, "RPBE": 0.04, "PBEsol": 0.15}, "binding of the last atom, against a lone adatom": {"r²SCAN+rVV10": 0.22, "RPBE": 0.1, "PBEsol": 0.23}, "energy per atom over the bulk metal": {"r²SCAN+rVV10": -0.08, "RPBE": -0.26, "PBEsol": -0.06}, "binding per atom, against free atoms": {"r²SCAN+rVV10": 4.22, "RPBE": 3.3, "PBEsol": 4.14}, "binding against two clusters, of 4 and 2 atoms": {"r²SCAN+rVV10": 0.24, "RPBE": 0.01, "PBEsol": 0.29}, "binding against two clusters, of 3 and 3 atoms": {"r²SCAN+rVV10": 0.22, "RPBE": 0.0, "PBEsol": 0.27}}, "agreement_on_the_sign": {"heaped less flat, for the whole cluster (positive if flat is lower)": "all 3 methods agree", "binding per atom, against lone adatoms": "too close to tell, as a value is within 0.04 eV of zero"}, "structures_in_r²SCAN+rVV10": {"surface_cell_ang": [[11.41, -8.07], [7.61, 10.76]], "flat": {"shape": "planar", "raised_atoms": 0, "distances_between_neighbours_ang": [2.56, 2.56, 2.56, 2.56, 2.59, 2.59, 3.16, 3.22, 3.22], "each_atom's_nearest_in_the_slab_ang": ["Ta 2.56, Ta 2.56", "Ta 2.53, Ta 2.63", "Ta 2.50, Ta 2.64, Ta 2.80", "Ta 2.60, Ta 2.60, Ta 2.67", "Ta 2.50, Ta 2.64, Ta 2.80", "Ta 2.53, Ta 2.63"], "heights_over_the_clean_slab's_highest_atom_but_H_ang": [1.95, 1.95, 1.92, 1.93, 1.92, 1.95], "largest_move_of_a_slab_atom_but_H_ang": 0.13, "bader_charge_e": -2.34, "atoms'_Hirshfeld_moments_muB": [0.0, 0.0, 0.0, 0.0, 0.0, 0.0], "moment_of_the_cell_muB": 0.0, "work_function_eV": 4.52, "binding_within_the_cluster_lifted_off_and_frozen_eV": 9.61, "binding_of_that_frozen_cluster_to_the_slab_eV": 15.69, "distance_to_its_periodic_image_ang": 6.7, "atoms_from_its_middle_ang": ["Cu -1.11 0.79 0.01", "Cu -0.38 -1.67 0.01", "Cu 0.78 3.39 -0.02", "Cu 2.21 -1.56 -0.01", "Cu -2.94 -1.87 -0.02", "Cu 1.44 0.92 0.01"], "nearest_slab_atoms_ang": ["Ta -0.37 2.27 -1.94", "Ta -2.27 -0.41 -1.94", "Ta 0.71 -0.50 -1.95", "Ta 3.55 -0.35 -1.88", "Ta 1.51 -3.23 -1.88", "Ta -1.35 -3.19 -1.91", "Ta 2.56 2.34 -1.91", "Ta -4.22 -3.14 -1.94", "Ta 1.55 5.03 -1.94", "Ta -3.17 2.24 -1.84", "Ta -5.09 -0.46 -1.88", "Ta -1.26 4.95 -1.88", "Ta 4.37 -3.09 -1.88"]}, "heaped": {"shape": "three-dimensional", "raised_atoms": 1, "distances_between_neighbours_ang": [2.35, 2.36, 2.46, 2.47, 2.54, 2.6, 2.6, 2.62, 2.64, 3.2], "each_atom's_nearest_in_the_slab_ang": ["Ta 2.55, Ta 2.57", "Ta 2.63, Ta 2.65, Ta 2.73", "Ta 2.56, Ta 2.59", "Ta 2.52, Ta 2.63, Ta 2.78", "Ta 2.59, Ta 2.66, Ta 2.81", "Ta 3.47"], "heights_over_the_clean_slab's_highest_atom_but_H_ang": [1.92, 2.0, 1.95, 1.91, 2.01, 3.52], "largest_move_of_a_slab_atom_but_H_ang": 0.12, "bader_charge_e": -1.98, "atoms'_Hirshfeld_moments_muB": [0.0, 0.0, 0.0, 0.0, 0.0, 0.0], "moment_of_the_cell_muB": 0.0, "work_function_eV": 4.57, "binding_within_the_cluster_lifted_off_and_frozen_eV": 10.6, "binding_of_that_frozen_cluster_to_the_slab_eV": 13.66, "distance_to_its_periodic_image_ang": 8.4, "atoms_from_its_middle_ang": ["Cu -1.08 -2.05 -0.30", "Cu 1.55 -1.77 -0.21", "Cu 0.99 0.76 -0.27", "Cu 0.18 3.18 -0.31", "Cu -1.60 0.52 -0.21", "Cu -0.04 -0.65 1.30"], "nearest_slab_atoms_ang": ["Ta -1.03 2.06 -2.22", "Ta 0.00 -0.69 -2.17", "Ta 1.91 2.13 -2.23", "Ta -2.00 -3.42 -2.27", "Ta 0.90 4.83 -2.22", "Ta 2.86 -0.59 -2.17", "Ta 0.87 -3.41 -2.18", "Ta -2.93 -0.69 -2.18", "Ta -1.92 4.73 -2.16", "Ta 3.70 -3.30 -2.14", "Ta -3.80 2.00 -2.13"]}}, "lone_adatom": {"binding_against_the_free_atom_eV": {"r²SCAN+rVV10": 4.09, "RPBE": 3.26, "PBEsol": 3.99}, "in_r²SCAN+rVV10": {"each_atom's_nearest_in_the_slab_ang": ["Ta 2.56, Ta 2.56, Ta 2.91, Ta 2.93"], "heights_over_the_clean_slab's_highest_atom_but_H_ang": [1.88], "largest_move_of_a_slab_atom_but_H_ang": 0.08, "bader_charge_e": -0.45, "atoms'_Hirshfeld_moments_muB": [0.0], "moment_of_the_cell_muB": 0.0, "work_function_eV": 4.85}}, "free_atom's_unpaired_electrons": {"r²SCAN+rVV10": 1.0, "RPBE": 1.0, "PBEsol": 1.0}, "bulk_metal_cohesive_energy_eV": {"r²SCAN+rVV10": 4.14, "RPBE": 3.04, "PBEsol": 4.08}, "clean_slab_in_r²SCAN+rVV10": {"work_function_eV": 4.99}, "other_runs": "Those of the lone adatom, the clean slab and the other references are in this pair's record of two atoms, and each smaller cluster's in its own.", "run_times": ["search for a cluster's structures on the learned potential PET-MAD-S v1.6.0 (102 atoms): 780 s on 8 vCPUs (AMD EPYC).", "search for a cluster's structures on the learned potential PET-OMat-S v1.0.0 (102 atoms): 178 s on 8 vCPUs (Intel Xeon).", "r²SCAN+rVV10 points of a first look at a cluster (first steps chosen on PET-MAD-S v1.6.0, corrected to them), in the DFT code, 8 runs (102 atoms): 325 to 432 s each on 8 vCPUs (AMD EPYC).", "r²SCAN+rVV10 points of a first look at a cluster (first steps chosen on PET-OMat-S v1.0.0, corrected to them), in the DFT code, 10 runs (102 atoms): 353 to 514 s each on 8 vCPUs (AMD EPYC).", "r²SCAN+rVV10 points that relax a cluster, with the search for lower states (first steps chosen on PET-MAD-S v1.6.0, corrected to them), in the DFT code, 4 runs (102 atoms): 843 to 1,156 s each on 32 vCPUs (AMD EPYC).", "RPBE points that relax a cluster, with the search for lower states (first steps chosen on PET-MAD-S v1.6.0, corrected to them), in the DFT code, 2 runs (102 atoms): 422 to 532 s each on 32 vCPUs (AMD EPYC).", "PBEsol points that relax a cluster, with the search for lower states (first steps chosen on PET-MAD-S v1.6.0, corrected to them), in the DFT code, 2 runs (102 atoms): 343 to 410 s each on 32 vCPUs (AMD EPYC).", "r²SCAN+rVV10 single points of a cluster lifted off its slab, with the search for lower states, in the DFT code, 2 runs (6 atoms): 46 to 57 s each on 8 vCPUs (AMD EPYC)."]}